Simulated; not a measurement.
{"series": "Pairs of an interstitial H with a defect on a site of Ca in fluorite-type CaF2, at the charge 0", "what_changes": "the partner", "about": "These values are gathered from the members' own records, and the series may have further members that aren't given here. A pair of members is compared in the methods that have both. The methods disagree on it if two put it in opposite orders, each by more than any stated margin, and it's otherwise too close to tell if one is within that margin. Signs are counted likewise. A percentage is null where the mean size is within the margin. Agreement between methods doesn't show that they're right.", "quantities": [{"quantity": "the relaxation volume, in Å³", "methods_and_checks": ["Plane-wave PAW DFT, from supercells' stresses, with each method on its own lattice. Against measurements, and as a share of their mean size, HSE06 missed the volumes of 12 dopants in Si, Ge, GaAs and diamond by 20% on average, the pressure shifts of 16 levels in Si, Ge, GaAs and InP by 19%, and the traceless dipoles of 6 defects in Si and diamond by 26%, with every clear sign right. Most of those levels' shifts are largely the band's own. No other host was checked, and so no oxide or nitride."], "members": [{"member": "La on a site of Ca", "HSE06": 12.9, "DD-r²SCAN": 13.2, "r²SCAN": 13.2}, {"member": "Na on a site of Ca", "HSE06": 5.0, "DD-r²SCAN": 3.6, "r²SCAN": 3.9}, {"member": "Y on a site of Ca", "HSE06": 2.6, "DD-r²SCAN": 2.8, "r²SCAN": 3.0}, {"member": "a vacancy of Ca", "HSE06": 5.8, "r²SCAN": 3.7, "HSEsol": 4.6}], "agreement": {"margin": 0.7, "all methods": {"on_each_member's_sign": {"agree": 4, "disagree": 0}, "on_each_pair's_order": {"agree": 4, "disagree": 0, "too_close_to_tell": 2}}, "r²SCAN against HSE06": {"on_each_member's_sign": {"agree": 4, "disagree": 0}, "on_each_pair's_order": {"agree": 4, "disagree": 0, "too_close_to_tell": 2}, "mean_difference": -0.625, "mean_absolute_difference_as_percent_of_the_mean_size": 14.8, "mean_absolute_difference_in_changes_between_members_as_percent_of_their_mean_size": 28.1}, "DD-r²SCAN against HSE06": {"on_each_member's_sign": {"agree": 3, "disagree": 0}, "on_each_pair's_order": {"agree": 3, "disagree": 0}, "mean_difference": -0.3, "mean_absolute_difference_as_percent_of_the_mean_size": 9.3, "mean_absolute_difference_in_changes_between_members_as_percent_of_their_mean_size": 16.5}}}]}